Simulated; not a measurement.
{"subject": "a clean grain boundary", "material": "MoP (WC type)", "boundary": "(33-61) twin boundary", "method": "Plane-wave PAW DFT in our DFT code, at 0 K, without vibrations or spin–orbit coupling. The cell is a periodic bicrystal of 88 atoms, with two equivalent boundaries about 12 Å apart. r²SCAN relaxed its atoms (to 0.01 eV/Å, from a shaken start in place of the program's test for saddles) and its third vector, with the other two held at r²SCAN's bulk lattice. The boundary's energy is the bicrystal's excess over the perfect crystal, on the same k-points in the plane. The work of separation is the energy to part one boundary into two faces in the same repeat, so it has no plastic work and no larger reconstruction. The faces are as the cut leaves them, and may keep part of the boundary. r²SCAN relaxed the faces on a coarser mesh, and their energy is on the bicrystal's. The values in PBEsol and RPBE are single points on r²SCAN's structures, scaled evenly to each method's own bulk volume. The bicrystal's mesh has 64 k-points, a Gaussian smearing of 0.15 eV is extrapolated to none, and the smooth cutoff's middle is 450 eV in r²SCAN, 450 eV in PBEsol and 450 eV in RPBE. The search for lower electronic states was on for these energies.", "search": "Potentials only proposed the structures. 557 trials, many with annealing, varied the grains' slide and the boundary's number of atoms, in repeats of up to 2 coincidence cells, at the crystal's own composition. Most ran on the learned potential NEP89, and the learned potential PET-MAD ranked the best. The first two searches, which were independent, ended on the same energy. r²SCAN relaxed 5 candidates, and this is the lowest that ended soundly, or the simplest within 0.003 J/m² plus 0.7% of it. The cut is the weakest that the potential found among 85 flat and wavy ones, with the two weakest compared in r²SCAN.", "lab_check": "Our energies of conducting compounds' boundaries have no lab check, as we found no usable measurement.", "our_tests": "These are of samples from all our crystals. Of 62 boundaries searched again, about three times as long and from other seeds, 4 fell by 3 to 5% in energy and no other by over 1%. In 30, grains 1.7 times as thick changed the energy by 1.3% on average (at most 6.5%), and the excess volume by 0.03 Å (10% of its mean). Relaxing 13 again, with no symmetry and the program's own tolerances and test for saddles, left 12 within 0.5%, while one grain of the other transformed. On six, VASP's r²SCAN was within 3% of our DFT code's in the work of separation, and in the energy within 4%, or 0.003 J/m² for a twin of 0.02.", "doubts": ["Its work of separation is an upper bound, as a larger repeat or a further search may find a weaker cut."], "geometry": {"relation": "The upper grain is the lower one turned by 180° about the boundary's normal.", "disorientation_deg": 63, "lower_grain's_directions": {"x": "[1-100]", "y": "[1 1 -2 -18]"}, "r²SCAN_lattice_constants_A": [3.235, 3.235, 3.181], "in_series": ["twins by 180° on planes through [1-100], at 161° (twice the plane's angle to (0001))", "twins by 180° about the boundary's normal"]}, "boundary_energy_J_m2": {"r²SCAN": 1.977, "PBEsol": 1.997, "RPBE": 1.776}, "work_of_separation_J_m2": {"r²SCAN": 3.09, "PBEsol": 3.54, "RPBE": 2.6}, "agreement": "The methods agree on the sign of the boundary's energy, and span 11% of r²SCAN's value. The methods agree on the sign of the work of separation, and span 30% of r²SCAN's value.", "r²SCAN_plain_faces": {"about": "r²SCAN relaxed the perfect crystal's slab, 14 Å thick or more and in its smallest repeat, at the flat cut on this plane that the potential found weakest. Where the grains' planes differ, it's the mean of their two slabs. The work to those faces is the work of that cleaving less the boundary's energy.", "work_of_cleaving_the_perfect_crystal_J_m2": 5.07, "work_of_separation_to_those_faces_J_m2": 3.09}, "r²SCAN_form": {"about": "A bond joins unlike atoms within 3.07 Å, so any between like atoms go uncounted. An atom is disturbed if its nearest shells, of twelve or more atoms, lie, as a root mean square, over a tenth of the shortest bond from their places in either grain. A hole's radius is the distance from its middle to the nearest nucleus. Counts are for one boundary.", "excess_volume_A3_per_A2": 0.3, "repeat_in_coincidence_cells": 1, "repeat's_area_A2": 54.2, "the_boundary's_plane_is": "no mirror or glide plane", "disturbed_atoms_per_nm2": 44.2, "net_bonds_missing_per_nm2": 9.2, "bonds_cut_in_separation_per_nm2": 14.7, "shortest_distances_A": {"bicrystal": {"Mo–Mo": 2.69, "Mo–P": 2.27, "P–P": 2.41}, "bulk": {"Mo–Mo": 3.18, "Mo–P": 2.45, "P–P": 3.18}}, "roomiest_hole's_radius_A": {"bicrystal": 2.33, "bulk": 2.03}}, "r²SCAN_sites": {"about": "The 12 most disturbed of the boundary's unlike sites, and then the bulk's.", "columns": ["element", "height_over_the_boundary_A", "in_each_repeat", "bonds", "shortest_bond_A", "mean_bond_A", "voronoi_volume_A3", "bader_charge_e"], "rows": [["P", 0.3, 1, 4, 2.27, 2.43, 17.9, -0.65], ["P", -0.79, 1, 5, 2.42, 2.46, 13.7, -0.65], ["Mo", 0.6, 1, 5, 2.34, 2.41, 14.6, 0.71], ["Mo", -0.36, 1, 5, 2.31, 2.5, 15.4, 0.64], ["P", 1.17, 1, 5, 2.48, 2.52, 15.4, -0.65], ["P", 0.84, 1, 6, 2.31, 2.5, 14.3, -0.76], ["Mo", -1.66, 1, 5, 2.27, 2.4, 14.6, 0.77], ["Mo", 1.04, 1, 5, 2.38, 2.47, 15.8, 0.7], ["Mo", 1.49, 1, 6, 2.33, 2.5, 15.4, 0.8], ["Mo", -0.88, 1, 5, 2.43, 2.47, 17.0, 0.81], ["P", -0.96, 1, 5, 2.5, 2.6, 17.4, -0.67], ["P", -1.55, 1, 6, 2.39, 2.47, 16.2, -0.92], ["Mo", "bulk", null, 6, 2.45, 2.45, 14.4, 0.81], ["P", "bulk", null, 6, 2.45, 2.45, 14.4, -0.81]]}, "r²SCAN_other_forms": [{"repeat_in_coincidence_cells": 1, "boundary_energy_J_m2": 1.98, "excess_volume_A3_per_A2": 0.37}, {"repeat_in_coincidence_cells": 2, "boundary_energy_J_m2": 2.025, "excess_volume_A3_per_A2": 0.36}], "r²SCAN_structure": {"about": "The relaxed bicrystal, in Cartesian Å. One boundary lies at z = 11.99, and the other at about 0.", "cell": [[5.604, 0.0, 0.0], [-2.802, 9.68, 0.0], [0.0, 0.0, 23.987]], "atoms": ["P 4.08 1.84 0.30", "Mo 2.43 0.05 0.60", "P 1.38 8.17 0.84", "Mo -0.34 6.49 1.04", "P 1.72 4.92 1.17", "Mo -0.26 3.41 1.49", "P 1.54 1.83 1.83", "Mo 5.25 0.27 2.08", "P -1.31 8.34 2.32", "Mo 2.45 6.82 2.61", "P -1.24 5.19 2.81", "Mo 2.50 3.66 3.15", "P 4.35 2.11 3.37", "Mo 2.46 0.52 3.66", "P 1.52 8.64 3.92", "Mo -0.34 7.05 4.15", "P 1.53 5.49 4.45", "Mo -0.33 3.92 4.71", "P 1.54 2.35 5.00", "Mo 5.26 0.79 5.25", "P -1.26 8.90 5.50", "Mo 2.47 7.34 5.78", "P -1.27 5.77 6.02", "Mo 2.47 4.20 6.31", "P 4.34 2.62 6.58", "Mo 2.47 1.06 6.86", "P 1.54 9.17 7.13", "Mo -0.34 7.60 7.35", "P 1.52 6.05 7.64", "Mo -0.35 4.47 7.89", "P 1.50 2.88 8.15", "Mo -0.36 1.34 8.47", "P -1.28 9.45 8.70", "Mo 2.51 7.86 8.98", "P -1.26 6.28 9.23", "Mo 2.46 4.74 9.43", "P 4.31 3.22 9.77", "Mo 2.49 1.57 9.98", "Mo -0.17 8.10 10.33", "P 1.63 9.68 10.45", "P 1.71 6.49 11.04", "Mo -0.36 5.01 11.12", "P 1.47 3.42 11.20", "Mo -0.51 1.96 11.63", "P -1.28 7.84 12.29", "Mo 0.37 9.63 12.60", "P 1.42 1.51 12.83", "Mo 3.15 3.19 13.03", "P 1.08 4.76 13.17", "Mo 3.06 6.27 13.48", "P 1.26 7.85 13.83", "Mo -2.45 9.41 14.07", "P 4.11 1.34 14.31", "Mo 0.35 2.86 14.60", "P 4.05 4.49 14.81", "Mo 0.30 6.02 15.15", "P -1.55 7.57 15.36", "Mo 0.34 9.16 15.65", "P 1.28 1.04 15.91", "Mo 3.14 2.63 16.15", "P 1.27 4.19 16.45", "Mo 3.13 5.76 16.70", "P 1.27 7.33 16.99", "Mo -2.46 8.89 17.24", "P 4.07 0.78 17.50", "Mo 0.33 2.34 17.77", "P 4.07 3.91 18.02", "Mo 0.34 5.48 18.30", "P -1.54 7.06 18.58", "Mo 0.33 8.62 18.85", "P 1.27 0.51 19.13", "Mo 3.14 2.08 19.35", "P 1.29 3.63 19.63", "Mo 3.15 5.21 19.89", "P 1.30 6.80 20.15", "Mo 3.16 8.34 20.46", "P 4.08 0.23 20.70", "Mo 0.29 1.82 20.97", "P 4.07 3.40 21.23", "Mo 0.34 4.94 21.42", "P -1.51 6.46 21.76", "Mo 0.31 8.11 21.97", "Mo 2.97 1.58 22.33", "P 1.17 0.00 22.44", "P 1.09 3.19 23.03", "Mo 3.17 4.67 23.11", "P 1.33 6.26 23.20", "Mo 3.31 7.72 23.62"]}, "notes_on_the_results": {"doubts": ["In r²SCAN and RPBE the cleaved cell is spin-polarised."]}, "run_times": ["search for the boundary's low forms, on the learned potential NEP89 (in LAMMPS) and the learned potential PET-MAD, 2 runs: 385 to 404 s each on 16 vCPUs (AMD EPYC, Intel Xeon).", "r²SCAN relaxation of the bulk, in our DFT code (2 atoms): 25 s on 16 vCPUs (AMD EPYC).", "r²SCAN relaxation of one form of the boundary, with single points of it and of the perfect crystal, in our DFT code, 4 runs (88 to 92 atoms): 438 to 746 s each on 16 vCPUs (AMD EPYC, Intel Xeon).", "r²SCAN relaxation of one form of the boundary, with single points of it and of the perfect crystal, in our DFT code (180 atoms): 1,553 s on 32 vCPUs (Intel Xeon).", "r²SCAN single points of the bicrystal and the perfect crystal, in our DFT code, 3 runs (88 to 180 atoms): 45 to 108 s each on one H100.", "search for the weakest cut, on the learned potential PET-MAD (88 atoms): 120 s on 16 vCPUs (Intel Xeon).", "r²SCAN relaxation and single point of the cleaved cell, in our DFT code, 3 runs (54 to 88 atoms): 137 to 223 s each on one H100.", "PBEsol relaxation of the bulk, in our DFT code (2 atoms): 21 s on 16 vCPUs (AMD EPYC).", "PBEsol single points of the bicrystal and the perfect crystal, in our DFT code (88 atoms): 44 s on one H100.", "PBEsol single point of the cleaved cell, in our DFT code (88 atoms): 40 s on one H100.", "RPBE relaxation of the bulk, in our DFT code (2 atoms): 25 s on 16 vCPUs (AMD EPYC).", "RPBE single points of the bicrystal and the perfect crystal, in our DFT code (88 atoms): 895 s on 16 vCPUs (Intel Xeon).", "RPBE single point of the cleaved cell, in our DFT code (88 atoms): 50 s on one H100.", "search for the perfect crystal's weakest flat cut, on the learned potential PET-MAD (54 atoms): 27 s on 8 vCPUs (AMD EPYC)."]}